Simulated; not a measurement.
{"formula": "Ba3In2", "space_group": "P4_32_12", "property": "magnetic ground state among collinear orders", "method": {"name": "r²SCAN", "program": "dft", "known_error": "On metals with no moment on V to Ni or in an f shell in our tests, it told rightly whether a magnet has a net moment or is an antiferromagnet in 4 of 7, gave moments to 7 of 18 that have no magnetic order, and made weak magnets' moments several times too large. Its competing phases and elements may have used any of our builds. Put on one zero, their energies agreed within 0.13 meV per atom in nine of ten, but about one magnetic run in fifty ended in another state."}, "notes": ["The moments are spins alone, and a site's is that within a sphere whose radius is about 0.4 of its atom's shortest bond.", "A label such as Ba1 counts that element's sites, in the structure's order.", "The polarisation is averaged over about 0.1 eV."], "caution": "Some of these results are doubtful; see the notes after them.", "values": {"magnetic_order": "ferromagnetic", "kind_of_order_is_decided_in_this_method": false, "net_moment_μB_per_formula_unit": 0.48, "magnetisation_T": 0.027, "site_moments_μB": {"Ba1": 0.04, "Ba2": 0.03}, "spin_polarisation_at_fermi_level_percent": 29, "list_of_orders": [{"order": "parallel spins", "energy_meV_per_magnetic_atom": 0}, {"order": "no moments", "energy_meV_per_magnetic_atom": 1.4}]}, "structure": {"cell": {"a": 6.732, "c": 18.637}, "sites": [["Ba", "4a", 0.1666, 0.1666, 0], ["Ba", "8b", 0.0723, 0.3446, 0.3902], ["In", "8b", 0.0821, 0.1718, 0.7933]], "relaxed_in": "r²SCAN", "starting_structure": "a guess, made by putting other elements into another crystal's structure, and relaxing or resizing it with learned potentials"}, "ground_state": {"method": "r²SCAN", "program": "dft", "energy_above_hull_meV_per_atom": 3}, "notes_on_the_results": {"notes": ["By their coarse meshes of k-points, the list's energies can be several meV off.", "Learned potentials relaxed some other structures of this formula and put them higher, and DFT didn't calculate them, so one may still be lower.", "The magnetic order is undecided, since the lowest states are too close to rank with confidence. One of them has no moments, and the values are for another. DFT often gives a metal weak moments that the real one lacks, so this one's may not be real.", "No state is clearly lower than this one, of those found from eight collinear starts. The list's distances and energies, per Ba or In atom, are from rougher runs with fewer k-points, on the structure relaxed from parallel spins. With the two compared states relaxed and with the full k-points, the best other state lies 0.9 meV per Ba or In atom higher. One rougher run, whose opposed spins are slight within the atomic spheres, ended 0.9 meV per Ba or In atom above parallel spins, and isn't counted among the other states."]}}